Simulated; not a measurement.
{"title": "Ordered monolayers of R–COOH (R = 11-aminoundecyl) on bare Rh(111)", "method": "Plane-wave PAW DFT in VASP 6.6.1, at 0 K with no vibrations. rev-vdW-DF2 relaxed the structures, and r²SCAN+rVV10, optB88-vdW and BEEF-vdW are single points on those. The three vdW-DFs use VASP's recommended PAW datasets at 500 eV, and r²SCAN+rVV10 harder ones at 600 eV. The single points have real-space projectors, a dipole correction and on a metal a finer mesh of k-points than the relaxations. Smearing is Gaussian, of 0.15 eV on a metal and otherwise 0.03, and energies are extrapolated to none. At each density, rigid molecules with extended chains were packed from random starts, the learned potential PET-MAD-S with D3 relaxed and varied the best of those, and DFT relaxed the lowest few. The free molecule is the lowest of up to four conformers, with its chain extended.", "known_errors": "This kind of calculation missed our marks against measured monolayers, each of which was compared at its measured density, or else at the one with the lowest energy per molecule. For 33 layers the change of work function was off by 0.5 to 0.6 eV (69 to 87%, by the functional), mostly too negative, which is about as poor as guessing one value. Only 8 of those were measured from a clean face, and there rev-vdW-DF2 was off by 0.4 eV (56%). The tilts of 22 were off by 23° (109%), mostly too large. The thicknesses of 13 were off by 18%, and the densities of 18 by 19%, both mostly too small. The energies are unchecked. A second, harder search of 55 random layers found a packing over 0.1 eV lower for 3 of them, by up to 0.3 eV (16%). It moved their changes of work function, which depend strongly on the packing, by about 0.14 eV (12%) on average, and by up to 1.6 eV. Finer k-points moved 16 layers' energies by at most 0.02 eV (0.3% on average). The layer is a perfect crystal with at most three molecules in its cell, on a flat face. So small a cell can space the heads unevenly, which overstates a layer's crowding. A real layer has disordered chains, domains and pinholes, and may rebuild the face, as thiolates do on Cu, Ag and Au by binding adatoms. The search started from the stated form of the head, with acidic protons free to move, so another form may be lower. No barrier to forming the layer, or to its falling apart, was calculated. The energies leave out the entropy that a gas loses on binding, and any solvent, so they don't by themselves say which density forms. ", "face": {"name": "bare Rh(111)", "made": "The slab was cut from the bulk crystal, with 4 atomic layers. The lowest 2 are held at the bulk's places. It keeps the lattice constants of r²SCAN+rVV10, and was relaxed again in each layer's own cell.", "caveat": "In r²SCAN+rVV10 this slab is slightly lower with weak magnetic moments, which are probably an artefact of the functional."}, "molecule": {"formula": "C₁₂H₂₅NO₂", "smiles": "OC(=O)CCCCCCCCCCCN", "R": "11-aminoundecyl"}, "equation": "R–COOH → RCOO* + ½ H₂", "notation": "* marks what is on the face, and a negative energy is downhill from the clean face and the gas. A tilt is from the face's normal, and the thickness runs from the clean face's highest atom to each molecule's highest, both other than H, and is averaged over the cell's molecules. The change of work function is that of the vacuum level over the face, against that under the slab.", "layers": [{"molecules_per_nm²": 5.36, "area_per_molecule_Å²": 18.6, "molecules_in_the_cell": 1, "k_points": "10×10", "energy_of_the_equation_per_molecule_eV": {"rev-vdW-DF2": -1.75, "r²SCAN+rVV10": -1.93, "optB88-vdW": -2.25, "BEEF-vdW": -1.4}, "energy_per_area_in_rev-vdW-DF2_eV_per_nm²": -9.4, "change_of_work_function_eV": {"rev-vdW-DF2": -2.16, "r²SCAN+rVV10": -2.11, "optB88-vdW": -2.1, "BEEF-vdW": -1.9}, "work_function_of_the_clean_slab_eV": {"rev-vdW-DF2": 5.46, "r²SCAN+rVV10": 5.25, "optB88-vdW": 5.47, "BEEF-vdW": 5.36}, "tilt_of_each_tail_degrees": [4], "thickness_Å": 17.9, "gauche_bonds_within_the_cell's_tails": 0, "each_molecule's_bonds_to_the_face_Å": ["O–Rh 2.08, O–Rh 2.08"], "packings_relaxed_with_the_potential": 57, "DFT's_other_packings_above_it_eV_per_molecule": [0.0, 0.02]}, {"molecules_per_nm²": 4.6, "area_per_molecule_Å²": 21.7, "molecules_in_the_cell": 2, "k_points": "5×9", "energy_of_the_equation_per_molecule_eV": {"rev-vdW-DF2": -1.79, "r²SCAN+rVV10": -2.01, "optB88-vdW": -2.28, "BEEF-vdW": -1.25}, "energy_per_area_in_rev-vdW-DF2_eV_per_nm²": -8.2, "change_of_work_function_eV": {"rev-vdW-DF2": -2.32, "r²SCAN+rVV10": -2.27, "optB88-vdW": -2.26, "BEEF-vdW": -2.07}, "work_function_of_the_clean_slab_eV": {"rev-vdW-DF2": 5.46, "r²SCAN+rVV10": 5.25, "optB88-vdW": 5.47, "BEEF-vdW": 5.36}, "tilt_of_each_tail_degrees": [37, 38], "thickness_Å": 14.9, "gauche_bonds_within_the_cell's_tails": 0, "each_molecule's_bonds_to_the_face_Å": ["O–Rh 2.08, O–Rh 2.08", "O–Rh 2.07, O–Rh 2.11"], "packings_relaxed_with_the_potential": 80, "DFT's_other_packings_above_it_eV_per_molecule": [0.01, 0.13]}, {"molecules_per_nm²": 4.02, "area_per_molecule_Å²": 24.9, "molecules_in_the_cell": 1, "k_points": "9×9", "energy_of_the_equation_per_molecule_eV": {"rev-vdW-DF2": -1.81, "r²SCAN+rVV10": -2.04, "optB88-vdW": -2.31, "BEEF-vdW": -1.37}, "energy_per_area_in_rev-vdW-DF2_eV_per_nm²": -7.3, "change_of_work_function_eV": {"rev-vdW-DF2": -1.27, "r²SCAN+rVV10": -1.22, "optB88-vdW": -1.22, "BEEF-vdW": -1.07}, "work_function_of_the_clean_slab_eV": {"rev-vdW-DF2": 5.47, "r²SCAN+rVV10": 5.24, "optB88-vdW": 5.46, "BEEF-vdW": 5.36}, "tilt_of_each_tail_degrees": [45], "thickness_Å": 13.6, "gauche_bonds_within_the_cell's_tails": 0, "each_molecule's_bonds_to_the_face_Å": ["O–Rh 2.08, O–Rh 2.09"], "packings_relaxed_with_the_potential": 75, "DFT's_other_packings_above_it_eV_per_molecule": [0.0, 0.04]}], "between_the_densities": {"molecules_per_nm²_with_the_lowest_energy_per_molecule": {"rev-vdW-DF2": 4.02, "r²SCAN+rVV10": 4.02, "optB88-vdW": 4.02, "BEEF-vdW": 5.36}, "one_density_is_within_0.05_eV_of_the_lowest_in_every_method": true, "energy_of_each_added_molecule_eV": {"from 4.02 to 4.60 per nm²": {"rev-vdW-DF2": -1.6, "r²SCAN+rVV10": -1.8, "optB88-vdW": -2.1, "BEEF-vdW": -0.5}, "from 4.60 to 5.36 per nm²": {"rev-vdW-DF2": -1.5, "r²SCAN+rVV10": -1.4, "optB88-vdW": -2.1, "BEEF-vdW": -2.3}}, "note": "An added molecule's energy is a small difference between two layers, which magnifies their errors several times."}, "structure_of_one_layer": {"molecules_per_nm²": 4.6, "cell_Å": [[-6.696, -6.959, 0.0], [4.018, -2.32, 0.0], [0.0, 0.0, 42.0]], "atoms_Å": ["Rh 2.68 -3.09 1.00 held", "Rh 0.00 -1.55 3.19 held", "Rh 1.35 -2.31 5.38", "Rh 2.68 -3.11 7.58", "Rh 0.00 -3.09 1.00 held", "Rh 1.34 -3.87 3.19 held", "Rh -1.34 -2.31 5.34", "Rh -0.00 -3.12 7.48", "Rh -2.68 -7.73 1.00 held", "Rh -5.36 -6.19 3.19 held", "Rh -4.02 -6.96 5.40", "Rh -2.68 -7.73 7.50", "Rh 1.34 -0.77 1.00 held", "Rh 2.68 -1.55 3.19 held", "Rh 0.00 0.01 5.37", "Rh 1.33 -0.78 7.60", "Rh -1.34 -5.41 1.00 held", "Rh 0.00 -6.19 3.19 held", "Rh -2.68 -4.64 5.35", "Rh -1.34 -5.40 7.57", "Rh -4.02 -5.41 1.00 held", "Rh -2.68 -6.19 3.19 held", "Rh -1.33 -6.96 5.39", "Rh -4.01 -5.42 7.61", "Rh -2.68 -3.09 1.00 held", "Rh -1.34 -3.87 3.19 held", "Rh -0.01 -4.64 5.35", "Rh -2.68 -3.07 7.47", "O -1.15 -0.97 9.64", "C -0.01 -0.92 10.24", "O 1.13 -0.81 9.67", "C -0.05 -0.95 11.74", "C -0.21 0.47 12.32", "C -0.61 0.43 13.79", "C -0.81 1.81 14.41", "C -1.27 1.77 15.86", "C -1.49 3.16 16.45", "C -1.95 3.16 17.91", "C -2.16 4.58 18.45", "C -2.57 4.65 19.92", "C -2.76 6.09 20.39", "C -3.08 6.22 21.88", "N -3.28 7.63 22.25", "H 0.86 -1.42 12.13", "H -0.92 -1.56 12.04", "H 0.74 1.03 12.18", "H -0.98 1.02 11.73", "H -1.54 -0.15 13.90", "H 0.16 -0.12 14.37", "H 0.13 2.39 14.33", "H -1.55 2.37 13.80", "H -2.21 1.18 15.94", "H -0.52 1.23 16.47", "H -2.24 3.70 15.84", "H -0.55 3.75 16.36", "H -2.88 2.58 18.01", "H -1.20 2.64 18.53", "H -1.22 5.16 18.31", "H -2.92 5.09 17.83", "H -3.51 4.07 20.07", "H -1.80 4.15 20.54", "H -3.56 6.57 19.81", "H -1.83 6.65 20.19", "H -4.02 5.67 22.10", "H -2.27 5.72 22.45", "H -3.53 7.70 23.24", "H -2.41 8.17 22.13", "O -1.51 -5.08 9.61", "C -2.65 -4.82 10.15", "O -3.79 -5.18 9.69", "C -2.57 -3.88 11.33", "C -3.68 -3.86 12.38", "C -3.49 -2.64 13.28", "C -4.46 -2.50 14.44", "C -4.20 -1.22 15.25", "C -5.14 -1.05 16.45", "C -4.87 0.22 17.26", "C -5.82 0.38 18.44", "C -5.54 1.61 19.31", "C -6.51 1.70 20.49", "C -6.25 2.88 21.42", "N -7.17 2.80 22.57", "H -2.54 -2.88 10.83", "H -1.58 -4.00 11.80", "H -4.66 -3.83 11.87", "H -3.65 -4.79 12.98", "H -2.46 -2.65 13.68", "H -3.54 -1.73 12.64", "H -5.50 -2.49 14.07", "H -4.38 -3.38 15.10", "H -3.16 -1.23 15.61", "H -4.29 -0.34 14.59", "H -5.05 -1.93 17.11", "H -6.19 -1.04 16.10", "H -3.82 0.21 17.62", "H -4.95 1.10 16.59", "H -6.86 0.41 18.08", "H -5.75 -0.52 19.08", "H -4.50 1.58 19.68", "H -5.62 2.53 18.69", "H -6.44 0.76 21.07", "H -7.55 1.76 20.12", "H -5.18 2.88 21.72", "H -6.45 3.83 20.89", "H -6.90 2.02 23.17", "H -7.10 3.64 23.15"]}, "run_times": ["rev-vdW-DF2 relaxation of a molecule in VASP, with the learned potential PET-MAD-S choosing the steps, 4 runs (40 atoms): 413 to 710 s each on 32 vCPUs (AMD EPYC).", "single points of a molecule in VASP, in rev-vdW-DF2, optB88-vdW, BEEF-vdW (40 atoms): 403 s on 32 vCPUs (AMD EPYC).", "single points of a molecule in VASP, in r²SCAN+rVV10 (40 atoms): 437 s on 32 vCPUs (AMD EPYC).", "rev-vdW-DF2 relaxation of a molecule in VASP, with the learned potential PET-MAD-S choosing the steps (2 atoms): 160 s on 8 vCPUs (AMD EPYC).", "single points of a molecule in VASP, in rev-vdW-DF2, optB88-vdW, BEEF-vdW (2 atoms): 206 s on 8 vCPUs (AMD EPYC).", "single points of a molecule in VASP, in r²SCAN+rVV10 (2 atoms): 183 s on 8 vCPUs (AMD EPYC).", "search over packings with the learned potential PET-MAD-S and D3, 2 runs (51 to 55 atoms): 223 to 272 s each on 16 vCPUs (Intel Xeon).", "rev-vdW-DF2 relaxation in VASP, with the learned potential PET-MAD-S choosing the steps, 9 runs (51 to 106 atoms): 947 to 4,707 s each on 32 vCPUs (AMD EPYC, Intel Xeon).", "rev-vdW-DF2 relaxation in VASP, with the learned potential PET-MAD-S choosing the steps, 8 runs (12 to 28 atoms): 868 to 4,140 s each on 16 vCPUs (AMD EPYC, Intel Xeon).", "single points in VASP, in rev-vdW-DF2, optB88-vdW, BEEF-vdW, 5 runs (51 to 106 atoms): 2,624 to 10,332 s each on 32 vCPUs (AMD EPYC, Intel Xeon).", "single points in VASP, in r²SCAN+rVV10, 6 runs (12 to 106 atoms): 3,067 to 14,069 s each on 32 vCPUs (AMD EPYC, Intel Xeon).", "single points in VASP, in rev-vdW-DF2, with spin, 3 runs (51 to 106 atoms): 1,078 to 2,324 s each on 32 vCPUs (AMD EPYC).", "single points in VASP, in rev-vdW-DF2, optB88-vdW, BEEF-vdW, 5 runs (12 to 28 atoms): 2,580 to 6,991 s each on 16 vCPUs (AMD EPYC, Intel Xeon).", "search over packings with the learned potential PET-MAD-S and D3 (106 atoms): 735 s on 32 vCPUs (AMD EPYC)."]}